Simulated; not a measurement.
{"formula": "CaAg2P4O12", "space_group": "P4/nbm", "property": "elastic stiffness", "method": {"name": "r²SCAN, from the stresses under strains of about 1% with the atoms relaxed, at 0 K", "program": "dft", "known_error": "In our tests of r²SCAN on semiconductors and insulators without moments, the bulk modulus was typically 6% from the measured one (167 crystals), and the shear modulus 4%, mostly too high (57)."}, "notes": ["The constants are the independent ones, in Voigt's notation, with x along a and y in the plane of a and b.", "The first three moduli are a polycrystal's, as Hill's means of Reuss's and Voigt's bounds, and they give the sound speeds and the Debye temperature. The hydrostatic bulk modulus is a single crystal's, in the limit of zero pressure. The minimum conductivity is Cahill's estimate of what vibrations alone would carry in the same solid fully disordered, at high temperature, and isn't the crystal's.", "An elastically stable crystal can still have unstable vibrations.", "The remaining notes are on the crystal's structure and ground state.", "r²SCAN puts Cu's and Ag's filled d levels too high, so such a compound's gap is typically 0.8 to 1.5 eV too narrow, and can close."], "values": {"bulk_modulus_GPa": 82.9, "shear_modulus_GPa": 30.8, "young_modulus_GPa": 82.2, "poisson_ratio": 0.33, "elastically_stable": true, "elastic_constants_GPa": {"C11": 117, "C12": 76.7, "C13": 56.8, "C33": 131, "C44": 25.2, "C66": 54.3}, "density_g_per_cm3": 3.93, "hydrostatic_bulk_modulus_GPa": 82.9, "bulk_modulus_bounds_GPa": [82.9, 82.9], "shear_modulus_bounds_GPa": [28.9, 32.6], "universal_anisotropy_index": 0.64, "bulk_over_shear_modulus": 2.69, "young_moduli_along_x_y_z_GPa": [63.5, 63.5, 97.8], "linear_compressibilities_along_x_y_z_per_TPa": [3.91, 3.91, 4.24], "longitudinal_sound_speed_km_per_s": 5.62, "transverse_sound_speed_km_per_s": 2.8, "mean_sound_speed_km_per_s": 3.14, "debye_temperature_K": 401, "minimum_lattice_thermal_conductivity_W_per_m_K": 1.1}, "structure": {"origin_choice": 2, "cell": {"a": 9.749, "c": 5.082}, "sites": [["Ag", "4e", 0, 0, 0], ["Ca", "2a", 0.25, 0.25, 0], ["P", "8l", 0.532, 0.25, 0.5], ["O", "8m", 0.1362, 0.8638, 0.3855], ["O", "16n", 0.0443, 0.1956, 0.2691]], "relaxed_in": "r²SCAN", "starting_structure": "a guess, made by putting other elements into another crystal's structure, and relaxing or resizing it with learned potentials"}, "ground_state": {"method": "r²SCAN", "program": "dft", "energy_above_hull_meV_per_atom": 7, "magnetic_order": "none"}, "run_times": {"this_property": ["r²SCAN relaxation in a fixed cell for the elastic constants, 5 runs (38 atoms, 54 k-points): from 11 s (2 steps) to 81 s (6 steps) on 16 vCPUs, summing to 4.7 min."]}}